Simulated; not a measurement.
{"material": "amorphous Si₈₄Al₁₆ oxynitride with 19% N", "family": "silicate, aluminate and oxynitride glasses", "design": {"Al": 16, "Mg": 0, "Sr": 0, "La": 0, "Y": 0, "Sc": 0, "Ta": 0, "Ti": 0, "nitrogen": 19}, "nominal_atomic_percent": {"Si": 30.51, "Al": 5.81, "O": 51.58, "N": 12.1}, "method": "One small cell of this glass, which a learned potential quenched from the melt. r²SCAN in the DFT code relaxed the atoms without spin, in a cell whose volume the potential had set, and HSE06 was run on the result. A gap lies between a cell's highest filled and lowest empty levels at Γ, so tail and defect states count. The formation energy is from the elements' crystals and O₂ and N₂ molecules, with no correction. The quench is many orders of magnitude faster than any real melt's, and the glass has no hydrogen or pores, so a deposited film may be denser or lighter. This composition may crystallise, unmix or lose nitrogen when it is really melted.", "check_against_measurements": "None of these values has been checked against measurements.", "atoms_in_the_cell": {"Al": 4, "N": 10, "O": 41, "Si": 25}, "shows_crystalline_order": false, "formation_energy_ev_per_atom": -2.479, "r2scan_gap_ev": 3.414, "hse06_gap_ev": 4.309, "relaxation": {"converged": true, "steps": 9, "energy_change_ev": -0.139, "largest_force_left_ev_per_angstrom": 0.018}, "structure_from_the_learned_potential": {"cubic_cell_side_angstrom": 10.271, "positions_angstrom": {"Al": [[7.197, 4.928, 5.619], [5.045, 2.762, 7.988], [7.878, 0.103, 2.719], [0.453, 5.549, 1.457]], "N": [[10.034, 6.803, 2.725], [6.706, 2.004, 7.655], [8.298, 4.144, 8.834], [5.41, 1.403, 4.994], [8.083, 0.486, 5.956], [9.393, 9.678, 2.394], [6.803, 9.538, 3.935], [9.48, 4.395, 2.166], [6.655, 6.07, 0.056], [8.817, 5.407, 4.901]], "O": [[4.497, 7.093, 6.823], [4.015, 0.017, 0.307], [1.173, 5.963, 4.934], [5.849, 5.686, 4.869], [2.146, 8.108, 6.269], [3.474, 6.68, 4.37], [4.152, 3.913, 3.982], [8.262, 2.01, 2.519], [10.194, 5.905, 9.947], [0.351, 0.946, 5.013], [3.944, 1.611, 8.57], [9.415, 1.674, 8.543], [2.001, 5.684, 2.281], [1.648, 1.095, 9.63], [7.344, 3.219, 5.425], [6.128, 8.049, 8.656], [10.09, 2.182, 0.745], [1.594, 8.298, 3.245], [6.399, 3.759, 1.642], [0.792, 2.461, 3.108], [4.345, 9.12, 5.227], [9.316, 8.778, 5.352], [6.918, 8.086, 6.191], [6.783, 5.803, 7.425], [5.509, 4.07, 9.047], [10.201, 5.377, 7.266], [4.454, 9.912, 2.818], [7.436, 2.024, 10.183], [0.745, 3.614, 9.083], [6.294, 0.874, 1.742], [8.489, 8.007, 9.804], [2.715, 2.012, 4.895], [0.468, 10.038, 7.198], [0.571, 3.516, 5.551], [0.646, 8.172, 0.74], [4.398, 3.406, 6.512], [0.604, 7.842, 8.427], [7.431, 6.053, 2.616], [2.776, 9.427, 8.415], [6.147, 8.727, 0.898], [4.915, 5.793, 2.323]], "Si": [[6.879, 7.758, 10.066], [5.143, 9.944, 1.375], [9.787, 2.759, 2.195], [1.151, 2.279, 4.678], [1.535, 6.673, 3.513], [6.024, 7.307, 7.244], [7.708, 9.169, 5.305], [10.067, 7.626, 9.779], [3.593, 7.778, 5.656], [4.189, 2.69, 5.1], [6.792, 4.999, 8.961], [0.395, 2.072, 9.534], [9.905, 4.732, 8.702], [0.032, 5.065, 5.654], [4.601, 5.478, 3.898], [9.747, 0.004, 5.941], [0.167, 8.474, 2.339], [3.119, 0.483, 9.286], [7.027, 2.324, 1.4], [5.216, 10.096, 4.264], [6.906, 1.767, 5.982], [1.518, 8.863, 7.56], [6.327, 5.417, 1.623], [7.95, 2.414, 8.695], [8.871, 5.638, 3.218]]}}, "structure_relaxed_by_dft": {"cubic_cell_side_angstrom": 10.271, "positions_angstrom": {"Al": [[7.217, 4.903, 5.604], [5.043, 2.739, 8.006], [7.906, 0.096, 2.735], [0.421, 5.556, 1.432]], "N": [[10.003, 6.815, 2.703], [6.687, 1.951, 7.679], [8.28, 4.127, 8.82], [5.423, 1.39, 5.003], [8.092, 0.475, 5.941], [9.448, 9.77, 2.334], [6.813, 9.493, 3.925], [9.468, 4.393, 2.151], [6.639, 6.075, 0.065], [8.823, 5.402, 4.887]], "O": [[4.524, 7.115, 6.844], [4.017, 0.034, 0.299], [1.154, 5.975, 4.898], [5.872, 5.668, 4.874], [2.172, 8.089, 6.283], [3.511, 6.663, 4.403], [4.157, 3.905, 4.002], [8.261, 2.015, 2.54], [10.157, 5.917, 9.922], [0.322, 0.98, 4.983], [3.901, 1.592, 8.523], [9.411, 1.672, 8.567], [1.963, 5.681, 2.255], [1.634, 1.093, 9.635], [7.373, 3.203, 5.473], [6.134, 8.084, 8.667], [10.104, 2.182, 0.768], [1.571, 8.29, 3.22], [6.392, 3.758, 1.642], [0.814, 2.503, 3.118], [4.359, 9.12, 5.228], [9.337, 8.792, 5.287], [6.976, 8.079, 6.213], [6.779, 5.808, 7.459], [5.515, 4.043, 9.07], [10.183, 5.372, 7.255], [4.444, 9.924, 2.818], [7.447, 2.029, 10.205], [0.733, 3.619, 9.096], [6.296, 0.889, 1.753], [8.477, 8.017, 9.836], [2.726, 2.006, 4.942], [0.503, 10.034, 7.144], [0.589, 3.531, 5.562], [0.65, 8.165, 0.717], [4.456, 3.404, 6.518], [0.55, 7.858, 8.391], [7.409, 6.052, 2.624], [2.752, 9.404, 8.447], [6.146, 8.748, 0.903], [4.91, 5.783, 2.344]], "Si": [[6.865, 7.771, 10.074], [5.142, 9.971, 1.372], [9.79, 2.762, 2.214], [1.164, 2.296, 4.681], [1.441, 6.668, 3.455], [6.055, 7.318, 7.253], [7.73, 9.169, 5.299], [10.053, 7.641, 9.765], [3.625, 7.761, 5.657], [4.202, 2.683, 5.118], [6.777, 4.991, 8.974], [0.386, 2.074, 9.553], [9.885, 4.721, 8.694], [0.037, 5.067, 5.64], [4.605, 5.466, 3.923], [9.756, 0.009, 5.907], [0.15, 8.501, 2.314], [3.101, 0.483, 9.283], [7.045, 2.328, 1.42], [5.234, 10.085, 4.257], [6.913, 1.75, 6.001], [1.522, 8.856, 7.553], [6.313, 5.409, 1.636], [7.934, 2.381, 8.702], [8.858, 5.642, 3.202]]}}, "run_times": ["a learned potential's quench at 7 K/ps in LAMMPS, 4 melts to a run, 4 runs (399 to 402 atoms): 3,154 to 3,285 s each on 4 vCPUs (AMD EPYC).", "a learned potential's quench of 6 small cells in LAMMPS (80 atoms): 160 s on 4 vCPUs (AMD EPYC).", "r²SCAN relaxation, 6 runs (77 to 80 atoms): 17 to 71 s each on 16 vCPUs (AMD EPYC, Intel Xeon).", "r²SCAN single point, 6 runs (77 to 80 atoms): 5 to 16 s each on 16 vCPUs (AMD EPYC, Intel Xeon).", "HSE06 single point, 6 runs (77 to 80 atoms): 9 to 18 s each on 16 vCPUs (AMD EPYC, Intel Xeon)."]}